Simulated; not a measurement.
{"formula": "Y3MnGaS7", "space_group": "P6_3", "property": "Bader charges", "method": {"name": "r²SCAN, with Bader's analysis of the density", "program": "our DFT code", "known_error": "In our tests on over 100 crystals, our DFT code's and VASP's mean charges of an element differed by 0.01 e in the median, and by about 0.3 e at most, in perchlorates, where our DFT code's match a calculation with all the electrons."}, "notes": ["Sites are numbered by element in the order of the structure's list, and are given only where an element's atoms differ by 0.05 e or more.", "A Bader charge is not an oxidation state: in a salt it's usually smaller, and in an alloy it also counts how the atoms share the space.", "Our own script averages the atoms' charges, and gives any maximum of the density on a bond between two like atoms of a non-metal or metalloid to those atoms.", "The remaining notes are on the crystal's structure and ground state.", "r²SCAN can choose the wrong magnetic order, or give one to a crystal that really has none."], "caution": "The crystal's structure or ground state is in some doubt; see the notes after the results.", "structure": {"cell": {"a": 9.693, "c": 6.147}, "sites": [["Y", "6c", 0.1516, 0.3794, 0], ["Mn", "2a", 0, 0, 0.3211], ["Ga", "2b", "1/3", "2/3", 0.4251], ["S", "2b", "1/3", "2/3", 0.7907], ["S", "6c", 0.0912, 0.5724, 0.2658], ["S", "6c", 0.1044, 0.2425, 0.587]], "relaxed_in": "r²SCAN", "starting_structure": "a guess, made by putting other elements into another crystal's structure, and relaxing or resizing it with learned potentials"}, "values": {"mean_charges_e": {"Y": 2.06, "Mn": 1.2, "Ga": 1.33, "S": -1.24}, "charges_of_unlike_sites_e": {"S1": -1.19, "S2": -1.18, "S3": -1.33}, "mean_basin_volumes_Å3": {"Y": 14.6, "Mn": 10.7, "Ga": 11.5, "S": 26.3}}, "ground_state": {"method": "r²SCAN", "program": "our DFT code", "energy_above_hull_meV_per_atom": 12, "magnetic_order": "antiferromagnetic"}, "notes_on_the_results": {"notes": ["The remaining notes are on the crystal's structure and ground state.", "Without a U, the gap in r²SCAN of a compound with moments on an open d shell can be several times too narrow."]}, "run_times": {"this_property": ["Our DFT code, r²SCAN single point with Bader charges (24 atoms, 96 k-points, spin-polarised): 47 s on 16 vCPUs (AMD EPYC)."]}}